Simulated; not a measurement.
{"series": "The size of Bi on a site of Si in crystals with a gap, at the charge -1", "what_changes": "the host", "about": "These values are gathered from the members' own records, and the series may have further members that aren't given here. A pair of members is compared in the methods that have both. The methods disagree on it if two put it in opposite orders, each by more than any stated margin, and it's otherwise too close to tell if one is within that margin. Signs are counted likewise. A percentage is null where the mean size is within the margin. Agreement between methods doesn't show that they're right.", "quantities": [{"quantity": "the relaxation volume with the Fermi level tied to the valence band's edge, in Å³", "methods_and_checks": ["Plane-wave PAW DFT, from supercells' stresses, with each method on its own lattice. Against measurements, and as a share of their mean size, HSE06 missed the volumes of 12 dopants in Si, Ge, GaAs and diamond by 20% on average, the pressure shifts of 16 levels in Si, Ge, GaAs and InP by 19%, and the traceless dipoles of 6 defects in Si and diamond by 26%, with every clear sign right. Most of those levels' shifts are largely the band's own. No other host was checked, and so no oxide or nitride."], "members": [{"member": "orthorhombic Si2N2O", "note": "The search had doubts of its own about this state, such as a rearranged host or a poor fit to a point charge.", "HSE06": 18.1, "DD-r²SCAN": 18.2, "r²SCAN": 19.6}, {"member": "α-quartz", "note": "The search had doubts of its own about this state, such as a rearranged host or a poor fit to a point charge. This volume may depend on the supercell."}, {"member": "β-Si3N4", "HSE06": 10.7, "DD-r²SCAN": 10.6, "r²SCAN": 11.0}]}]}